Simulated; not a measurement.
{"formula": "RaPa2S6", "space_group": "P-31m", "property": "effective masses", "method": {"name": "r²SCAN+rVV10 without spin–orbit coupling or phonons, as the bare bands' conductivity masses, averaged over each edge's carriers at 300 K", "program": "The DFT code and BoltzTraP2 26.3.1"}, "notes": ["A carrier's mass is the harmonic mean over directions.", "The distance to the next band is the least at one k-point, among the states within 0.1 eV of the edge.", "A density-of-states mass gives the effective density of states at 300 K, and can lie under the conductivity mass where a band isn't parabolic.", "In reality an actinide's 5f bands are much changed by spin–orbit coupling and by correlation, which are left out, so the figures for any edge that is made of them are only a rough guide.", "The remaining notes are on the crystal's structure and ground state.", "Nearly all the compounds of Ra from which the hull is built are copies of like elements' compounds, so a missing competing phase is likelier than usual.", "Few compounds of Pa have been made, so a missing competing phase is likelier than usual.", "The gap in r²SCAN+rVV10 is typically 20 to 30% too narrow, by our tests.", "With spin–orbit coupling a gap in r²SCAN+rVV10 is usually too narrow, so it needn't be nearer the real one than the gap without."], "caution": "Some of these results are doubtful; see the notes after them.", "structure": {"cell": {"a": 7.027, "c": 6.518}, "sites": [["Ra", "1a", 0, 0, 0], ["Pa", "2d", "1/3", "2/3", 0.5], ["S", "6k", 0.3861, 0, 0.2725]], "relaxed_in": "r²SCAN+rVV10", "starting_structure": "a guess, made by putting other elements into another crystal's structure, with its cell estimated from like compounds, by learned potentials and a fit to DFT's volumes"}, "values": {"electron_mass_mₑ": 7.8, "electron_masses_by_direction_mₑ": {"in the ab plane": 7.0, "along c": 10}, "electron_density_of_states_mass_mₑ": 5.6, "effective_density_of_conduction_states_at_300_K_per_cm3": 3.3e+20, "conduction_bottom_at": "A", "distance_to_the_next_conduction_band_eV": 0.0, "hole_mass_mₑ": 0.82, "hole_masses_by_direction_mₑ": {"in the ab plane": 0.72, "along c": 1.1}, "hole_density_of_states_mass_mₑ": 0.8, "effective_density_of_valence_states_at_300_K_per_cm3": 1.8e+19, "valence_top_at": "Γ", "distance_to_the_next_valence_band_eV": 0.4}, "ground_state": {"method": "r²SCAN+rVV10", "program": "dft", "energy_above_hull_meV_per_atom": 0, "magnetic_order": "none"}, "notes_on_the_results": {"notes": ["HSE06 puts the conduction bottom at Γ, so the electrons' masses may differ from these."], "on_the_method": {"known_error": "We have no test on bands as narrow as its electrons', whose masses depend strongly on the functional, and whose real carriers often hop as small polarons."}}, "run_times": {"this_property": ["r²SCAN+rVV10 single point with band energies, 2 runs (9 atoms, 4×4×4 k-mesh): 28 s (bands at 26 k-points) and 32 s (bands at 37 k-points) on 4 vCPUs (Intel Xeon).", "r²SCAN+rVV10 single point with band energies, 3 runs (9 atoms, 4×4×4 k-mesh): from 19 s (bands at 101 k-points) to 30 s (bands at 320 k-points) on 16 vCPUs (Intel Xeon), summing to 71 s.", "BoltzTraP2, band interpolation and Boltzmann transport (9 atoms, 12 bands, 128 irreducible k-points): 5 s on 4 vCPUs (AMD EPYC).", "Together these used 23 vCPU-minutes."]}}